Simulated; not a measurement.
{"subject": "Diffusion of Mo along the Σ3 (111)[1-10] symmetric tilt boundary of W (bcc)", "series": ["Solutes and the host's own atoms diffusing along the Σ3 (111)[1-10] symmetric tilt boundary of W (bcc), in which the moving element changes", "Diffusion of Mo along grain boundaries of W (bcc), in which the boundary changes", "Diffusion of Mo along the Σ3 (111)[1-10] symmetric tilt boundary of metals, in which the host changes"], "method": "Plane-wave PAW r²SCAN, at a cutoff of 450 eV, with no spin–orbit coupling, zero-point energy, tunnelling or entropy. The periodic cell has 120 sites and one defect, 9.0 Å from its images. Its size is fixed, as are the atoms at its second boundary, 14.1 Å away. The perfect crystal's cell has 128 sites, and meshes that are about as dense. A learned potential proposed the defect's forms and the hops between them, some of several atoms at once, within about 4.5 Å of the boundary. An optimiser of ours then relaxed on r²SCAN's forces the forms that might be lowest, and the forms and saddles of the lowest routes, aiming at 0.03 eV/Å, on 6 k-points and with a Gaussian smearing of 0.25 eV. Those runs had no spin. Hops in which atoms pass from site to site in a ring round the cell were left out. Each relaxed hop was traced from end to end, in steps that move no atom by more than about 1 Å, so a short one may have no points but its ends and its top. No frequencies were calculated. Each energy is a single point on 30 k-points, with a search for lower electronic states, extrapolated from a smearing of 0.15 eV. There the program solves a few k-points and interpolates to the rest, and the search's trials take a coarser mesh. The other methods are such single points on r²SCAN's deciding structures, on 30 k-points, scaled to their own volume of W: PBEsol (330 eV, lengths × 0.9952) and RPBE (330 eV, lengths × 1.0091). Lengths, charges and moments are r²SCAN's. A route is a chain of hops that carries Mo on without end, at least partly along the named direction, and its migration barrier is its highest point over that defect's lowest form. A guest and its vacancy or extra atom travel together, within about half the cell's width, so routes on which they part are left out. Each activation energy counts from the lowest state in its own cell, so where the boundary binds the mover it can have a higher one than the crystal and still carry more. An activation energy adds the cost of forming that defect from the lowest state of Mo in the same cell, with the host's atoms taken from or given to the perfect crystal.", "known_errors": "In random cases without a gap, a second search, twice as hard and on another potential, changed the easiest direction's value by 0.03 eV on average (2% of the mean value), and by over 0.1 eV in 4 of 32, and the other direction's by 0.02 eV on average (1% of the mean value), and by over 0.1 eV in 3 of 32. In tests, mostly of metals' grain boundaries, a new search in a cell of about twice the area changed the easiest direction's value by 0.15 eV on average (8% of the mean value), and by over 0.1 eV in 7 of 12, and the other direction's by 0.13 eV on average (6% of the mean value), and by over 0.1 eV in 3 of 11. One ordered boundary or interface at 0 K isn't a real one, which is more disordered and has many routes.", "lab_check": "This sort missed its lab check, of activation energies in metals. Differences between guests in one metal were off by 0.41 eV, or 148% of their measured size. Differences between metals' self-diffusion were off by 0.50 eV, or 54% of their measured size. Most guests' measurements are of the triple product, which includes segregation, and were compared with the route's top over the guest in the perfect crystal. The median of three of our higher-energy boundaries stood for a polycrystal. Each was taken in its easiest direction, though a real polycrystal needs the harder ones too.", "clean_boundary": {"method": "r²SCAN", "crystal": "bcc", "sigma": 3, "disorientation_deg": 60.0, "energy_J_m2": 2.584, "excess_volume_A": 0.36, "work_of_separation_J_m2": 5.09, "roomiest_hole_radius_A": 2.16, "roomiest_hole_radius_in_the_bulk_A": 1.77, "repeat_in_coincidence_cells": 1, "found_by": "A search of 3,312 trials on interatomic potentials, ranked by the learned PET-MAD, varied the grains' slide, the boundary's number of atoms and its repeat, at the crystal's composition. r²SCAN relaxed the lowest candidates, and this is the lowest of those that ended soundly, or the simplest that ties with it. Another form lies within 3% of its energy."}, "in_the_perfect_crystal": [{"defect": "Mo on a site", "searched": {"PET-MAD": {"starts": 5, "forms": 1}, "r²SCAN": {"forms": 1}}, "forms": [{"form": "A", "Mo": {"neighbours_A": {"W": [2.74, 2.74, 2.74, 2.74, 2.74, 2.74, 2.74, 2.74, 3.17, 3.17, 3.17, 3.17, 3.17, 3.17]}, "next_atom_beyond_those_A": 4.48, "Voronoi_volume_A3": 15.9, "from_the_nearest_W_site_A": 0.0, "Bader_charge_e": 0.17}, "over_the_lowest_form_eV": {"r²SCAN": 0.0}}], "lowest_form_over_the_lowest_state_of_Mo_here_eV": {"r²SCAN": 0.0, "PBEsol": 0.0, "RPBE": 0.0}}, {"defect": "Mo in place of W, with one W vacancy", "searched": {"PET-MAD": {"starts": 25, "forms": 5, "paths": 17}, "r²SCAN": {"forms": 5, "paths": 2, "further_tops_looked_at": 2}}, "forms": [{"form": "A", "Mo": {"neighbours_A": {"W": [2.72, 2.72, 2.72, 2.74, 2.74, 2.74, 2.75, 3.14, 3.14, 3.15, 3.18, 3.18, 3.19]}, "next_atom_beyond_those_A": 4.44, "Voronoi_volume_A3": 17.4, "from_the_nearest_W_site_A": 0.02, "Bader_charge_e": 0.22}, "emptiest_W_site_before_it_was_emptied": {"neighbours_A": {"W": [2.74, 2.74, 2.74, 2.74, 2.74, 2.74, 2.74, 2.74, 3.17, 3.17, 3.17, 3.17, 3.17, 3.17]}, "next_atom_beyond_those_A": 4.48, "Voronoi_volume_A3": 15.9}, "nearest_atom_to_that_site_now_A": 2.71, "Mo_to_that_A": 2.72, "over_the_lowest_form_eV": {"r²SCAN": 0.0}}, {"form": "B", "Mo": {"neighbours_A": {"W": [2.74, 2.74, 2.74, 2.75, 2.75, 2.75, 2.75, 2.76, 3.16, 3.16, 3.16, 3.18, 3.18, 3.18]}, "next_atom_beyond_those_A": 4.47, "Voronoi_volume_A3": 15.9, "from_the_nearest_W_site_A": 0.02, "Bader_charge_e": 0.17}, "emptiest_W_site_before_it_was_emptied": {"neighbours_A": {"W": [2.74, 2.74, 2.74, 2.74, 2.74, 2.74, 2.74, 2.74, 3.17, 3.17, 3.17, 3.17, 3.17, 3.17]}, "next_atom_beyond_those_A": 4.48, "Voronoi_volume_A3": 15.9}, "nearest_atom_to_that_site_now_A": 2.72, "Mo_to_that_A": 5.47, "over_the_lowest_form_eV": {"r²SCAN": 0.02}}, {"form": "C", "Mo": {"neighbours_A": {"W": [2.74, 2.74, 2.74, 2.74, 2.74, 2.74, 2.74, 2.75, 3.16, 3.16, 3.16, 3.17, 3.17, 3.18]}, "next_atom_beyond_those_A": 4.47, "Voronoi_volume_A3": 15.9, "from_the_nearest_W_site_A": 0.01, "Bader_charge_e": 0.18}, "emptiest_W_site_before_it_was_emptied": {"neighbours_A": {"W": [2.74, 2.74, 2.74, 2.74, 2.74, 2.74, 2.74, 2.74, 3.17, 3.17, 3.17, 3.17, 3.17, 3.17]}, "next_atom_beyond_those_A": 4.48, "Voronoi_volume_A3": 15.9}, "nearest_atom_to_that_site_now_A": 2.72, "Mo_to_that_A": 4.47, "over_the_lowest_form_eV": {"r²SCAN": 0.03}}, {"form": "D", "Mo": {"neighbours_A": {"W": [2.72, 2.72, 2.72, 2.72, 2.76, 2.76, 2.76, 2.76, 3.16, 3.16, 3.16, 3.16, 3.2]}, "next_atom_beyond_those_A": 4.44, "Voronoi_volume_A3": 16.1, "from_the_nearest_W_site_A": 0.03, "Bader_charge_e": 0.07}, "emptiest_W_site_before_it_was_emptied": {"neighbours_A": {"W": [2.74, 2.74, 2.74, 2.74, 2.74, 2.74, 2.74, 2.74, 3.17, 3.17, 3.17, 3.17, 3.17, 3.17]}, "next_atom_beyond_those_A": 4.48, "Voronoi_volume_A3": 15.9}, "nearest_atom_to_that_site_now_A": 2.71, "Mo_to_that_A": 3.14, "over_the_lowest_form_eV": {"r²SCAN": 0.05}}], "lowest_form_over_the_lowest_state_of_Mo_here_eV": {"r²SCAN": 3.53, "PBEsol": 3.36, "RPBE": 3.16}, "main_hops": [{"hop": 1, "between_forms": ["A", "A"], "atoms_that_move_A": [["Mo", 2.7]], "Mo_at_the_top": {"neighbours_A": {"W": [2.66, 2.66, 2.67, 2.7, 2.7, 2.71]}, "next_atom_beyond_those_A": 3.24, "Voronoi_volume_A3": 19.5, "Bader_charge_e": 0.26}, "top_over_its_two_ends_eV": {"r²SCAN": [1.67, 1.67]}, "top_over_the_lowest_form_eV": {"r²SCAN": 1.67}}, {"hop": 2, "between_forms": ["A", "C"], "atoms_that_move_A": [["W", 2.69]], "W_at_the_top": {"neighbours_A": {"W": [2.67, 2.67, 2.67, 2.68, 2.68, 2.68]}, "next_atom_beyond_those_A": 3.37, "Voronoi_volume_A3": 19.6, "Bader_charge_e": 0.11}, "top_over_its_two_ends_eV": {"r²SCAN": [1.89, 1.86]}, "top_over_the_lowest_form_eV": {"r²SCAN": 1.89}}], "lowest_route_in_any_direction": {"hops_in_a_repeat": 7, "repeat_A": 2.74, "highest_hop": 2, "migration_barrier_eV": {"r²SCAN": 1.89, "PBEsol": 1.73, "RPBE": 1.67}}}, {"defect": "Mo as an interstitial, or on a site beside an interstitial W atom", "not_calculated": "The learned potential put this defect's forms, and any routes that it found, over 1 eV above another's."}], "at_the_boundary": [{"defect": "Mo on a site", "searched": {"PET-MAD": {"starts": 21, "forms": 5}, "r²SCAN": {"forms": 4}}, "forms": [{"form": "A", "Mo": {"height_A": 1.99, "neighbours_A": {"W": [2.69, 2.69, 2.69, 2.74, 2.74, 2.74, 2.75, 3.19, 3.19, 3.19, 3.27, 3.27, 3.27]}, "next_atom_beyond_those_A": 3.98, "Voronoi_volume_A3": 17.3, "from_the_nearest_W_site_A": 0.01, "Bader_charge_e": 0.17}, "over_the_lowest_form_eV": {"r²SCAN": 0.0}}, {"form": "B", "Mo": {"height_A": 0.0, "neighbours_A": {"W": [2.87, 2.87, 2.87, 2.88, 2.88, 2.88, 2.9, 2.9, 3.27, 3.27, 3.27, 3.27, 3.27, 3.27]}, "next_atom_beyond_those_A": 4.48, "Voronoi_volume_A3": 19.1, "from_the_nearest_W_site_A": 0.01, "Bader_charge_e": 0.33}, "over_the_lowest_form_eV": {"r²SCAN": 0.05}}, {"form": "C", "Mo": {"height_A": 1.25, "neighbours_A": {"W": [2.47, 2.6, 2.69, 2.69, 2.69, 2.88, 2.89, 2.89, 3.07, 3.07, 3.07]}, "next_atom_beyond_those_A": 4.15, "Voronoi_volume_A3": 16.0, "from_the_nearest_W_site_A": 0.01, "Bader_charge_e": -0.07}, "over_the_lowest_form_eV": {"r²SCAN": 0.08}}], "lowest_form_over_the_lowest_state_of_Mo_here_eV": {"r²SCAN": 0.0, "PBEsol": 0.0, "RPBE": 0.0}}, {"defect": "Mo in place of W, with one W vacancy", "searched": {"PET-MAD": {"starts": 86, "forms": 65, "paths": 369}, "r²SCAN": {"forms": 26, "paths": 8, "further_tops_looked_at": 20}}, "forms": [{"form": "A", "Mo": {"height_A": 1.01, "neighbours_A": {"W": [2.7, 2.7, 2.72, 2.72, 2.93, 2.99, 3.08, 3.08, 3.13, 3.27, 3.37]}, "next_atom_beyond_those_A": 3.37, "Voronoi_volume_A3": 19.1, "from_the_nearest_W_site_A": 1.0, "Bader_charge_e": 0.27}, "emptiest_W_site_before_it_was_emptied": {"height_A": 1.24, "neighbours_A": {"W": [2.49, 2.62, 2.7, 2.7, 2.7, 2.87, 2.87, 2.87, 3.07, 3.07, 3.07]}, "next_atom_beyond_those_A": 4.15, "Voronoi_volume_A3": 16.0}, "nearest_atom_to_that_site_now_A": 2.24, "Mo_to_that_A": 2.41, "host_atoms_well_off_their_sites": 3, "over_the_lowest_form_eV": {"r²SCAN": 0.0}}, {"form": "B", "Mo": {"height_A": 0.82, "neighbours_A": {"W": [2.69, 2.69, 2.69, 2.74, 2.76, 2.76, 2.76, 3.19, 3.19, 3.19, 3.21, 3.21, 3.21]}, "next_atom_beyond_those_A": 3.93, "Voronoi_volume_A3": 17.3, "from_the_nearest_W_site_A": 1.18, "Bader_charge_e": 0.2}, "emptiest_W_site_before_it_was_emptied": {"height_A": 1.24, "neighbours_A": {"W": [2.49, 2.62, 2.7, 2.7, 2.7, 2.87, 2.87, 2.87, 3.07, 3.07, 3.07]}, "next_atom_beyond_those_A": 4.15, "Voronoi_volume_A3": 16.0}, "nearest_atom_to_that_site_now_A": 2.23, "Mo_to_that_A": 5.19, "host_atoms_well_off_their_sites": 3, "over_the_lowest_form_eV": {"r²SCAN": 0.05}}, {"form": "C", "Mo": {"height_A": 1.3, "neighbours_A": {"W": [2.45, 2.51, 2.68, 2.68, 2.71, 2.83, 2.93, 2.94, 2.95, 3.05, 3.05]}, "next_atom_beyond_those_A": 4.07, "Voronoi_volume_A3": 15.6, "from_the_nearest_W_site_A": 0.1, "Bader_charge_e": -0.06}, "emptiest_W_site_before_it_was_emptied": {"height_A": 1.24, "neighbours_A": {"W": [2.49, 2.62, 2.7, 2.7, 2.7, 2.87, 2.87, 2.87, 3.07, 3.07, 3.07]}, "next_atom_beyond_those_A": 4.15, "Voronoi_volume_A3": 16.0}, "nearest_atom_to_that_site_now_A": 2.05, "Mo_to_that_A": 4.48, "host_atoms_well_off_their_sites": 1, "over_the_lowest_form_eV": {"r²SCAN": 0.37}}, {"form": "D", "Mo": {"height_A": 1.37, "neighbours_A": {"W": [2.59, 2.66, 2.74, 2.75, 2.75, 2.75, 2.77, 2.79]}, "next_atom_beyond_those_A": 3.22, "Voronoi_volume_A3": 17.1, "from_the_nearest_W_site_A": 0.97, "Bader_charge_e": 0.14}, "emptiest_W_site_before_it_was_emptied": {"height_A": 2.0, "neighbours_A": {"W": [2.7, 2.7, 2.7, 2.74, 2.74, 2.74, 2.75, 3.19, 3.19, 3.19, 3.27, 3.27, 3.27]}, "next_atom_beyond_those_A": 4.0, "Voronoi_volume_A3": 17.4}, "nearest_atom_to_that_site_now_A": 1.69, "Mo_to_that_A": 1.75, "host_atoms_well_off_their_sites": 3, "over_the_lowest_form_eV": {"r²SCAN": 0.69}}, {"form": "E", "Mo": {"height_A": 1.22, "neighbours_A": {"W": [2.42, 2.57, 2.73, 2.74, 2.76, 2.8, 2.8, 2.81, 2.98, 2.98, 2.99]}, "next_atom_beyond_those_A": 4.05, "Voronoi_volume_A3": 15.4, "from_the_nearest_W_site_A": 0.02, "Bader_charge_e": -0.03}, "emptiest_W_site_before_it_was_emptied": {"height_A": 2.0, "neighbours_A": {"W": [2.7, 2.7, 2.7, 2.74, 2.74, 2.74, 2.75, 3.19, 3.19, 3.19, 3.27, 3.27, 3.27]}, "next_atom_beyond_those_A": 4.0, "Voronoi_volume_A3": 17.4}, "nearest_atom_to_that_site_now_A": 1.68, "Mo_to_that_A": 5.23, "host_atoms_well_off_their_sites": 3, "over_the_lowest_form_eV": {"r²SCAN": 0.7}}], "lowest_form_over_the_lowest_state_of_Mo_here_eV": {"r²SCAN": 1.35, "PBEsol": 1.31, "RPBE": 1.28}, "main_hops": [{"hop": 1, "between_forms": ["one that isn't listed", "B"], "atoms_that_move_A": [["W", 1.42], ["W", 1.02], ["W", 0.94], ["W", 0.8]], "W_at_the_top": {"height_A": 1.39, "neighbours_A": {"W": [2.66, 2.68, 2.72, 2.74, 2.76, 2.77, 2.87, 3.03, 3.38, 3.4, 3.41, 3.42]}, "next_atom_beyond_those_A": 4.11, "Voronoi_volume_A3": 18.2, "Bader_charge_e": 0.02}, "top_over_the_lowest_form_eV": {"r²SCAN": 0.8}}, {"hop": 2, "between_forms": ["one that isn't listed", "D"], "atoms_that_move_A": [["W", 0.97], ["W", 0.93], ["Mo", 0.92], ["W", 0.86], ["W", 0.85]], "Mo_at_the_top": {"height_A": 1.43, "neighbours_A": {"W": [2.5, 2.55, 2.71, 2.81, 2.84, 2.87, 2.91, 3.0, 3.09]}, "next_atom_beyond_those_A": 3.35, "Voronoi_volume_A3": 17.3, "Bader_charge_e": 0.07}, "top_over_the_lowest_form_eV": {"r²SCAN": 0.87}}, {"hop": 3, "between_forms": ["D", "A"], "atoms_that_move_A": [["Mo", 1.49], ["W", 1.02], ["W", 0.99]], "Mo_at_the_top": {"height_A": 1.38, "neighbours_A": {"W": [2.67, 2.7, 2.71, 2.72, 2.72, 2.73, 2.75, 3.01, 3.23, 3.34, 3.39, 3.41]}, "next_atom_beyond_those_A": 4.17, "Voronoi_volume_A3": 17.4, "Bader_charge_e": 0.14}, "top_over_its_two_ends_eV": {"r²SCAN": [0.18, 0.87]}, "top_over_the_lowest_form_eV": {"r²SCAN": 0.87}}, {"hop": 4, "between_forms": ["C", "E"], "atoms_that_move_A": [["W", 1.53], ["W", 1.0], ["W", 0.98], ["W", 0.83]], "W_at_the_top": {"height_A": 1.38, "neighbours_A": {"W": [2.7, 2.71, 2.71, 2.71, 2.75, 2.76, 2.8, 2.89, 3.12, 3.12, 3.4, 3.4]}, "next_atom_beyond_those_A": 4.15, "Voronoi_volume_A3": 17.1, "Bader_charge_e": -0.0}, "top_over_its_two_ends_eV": {"r²SCAN": [0.54, 0.21]}, "top_over_the_lowest_form_eV": {"r²SCAN": 0.91}}], "lowest_route_along_[1-10]": {"hops_in_a_repeat": 13, "repeat_A": {"[1-10]": 2.24, "[11-2]": 3.88}, "highest_hop": 4, "migration_barrier_eV": {"r²SCAN": 0.91, "PBEsol": 0.77, "RPBE": 0.71}}, "lowest_route_along_[11-2]": {"hops_in_a_repeat": 13, "repeat_A": {"[1-10]": 2.24, "[11-2]": 3.88}, "highest_hop": 4, "migration_barrier_eV": {"r²SCAN": 0.91, "PBEsol": 0.77, "RPBE": 0.71}}}, {"defect": "Mo as an interstitial, or on a site beside an interstitial W atom", "searched": {"PET-MAD": {"starts": 92, "forms": 37, "paths": 697}, "r²SCAN": {"forms": 6, "paths": 1, "further_tops_looked_at": 4}}, "forms": [{"form": "A", "Mo": {"height_A": 2.72, "neighbours_A": {"W": [2.33, 2.33, 2.66, 2.66, 2.66, 2.91, 2.91, 2.91, 2.91, 2.91, 2.91]}, "next_atom_beyond_those_A": 3.96, "Voronoi_volume_A3": 14.2, "from_the_nearest_W_site_A": 0.72, "Bader_charge_e": -0.11}, "W_atom_farthest_off_a_site": {"height_A": 0.39, "neighbours_A": {"Mo": [2.33], "W": [2.56, 2.69, 2.69, 2.7, 2.82, 2.82, 2.82, 3.04, 3.04, 3.04]}, "next_atom_beyond_those_A": 3.53, "Voronoi_volume_A3": 15.0, "from_the_nearest_W_site_A": 1.61}, "Mo_to_that_A": 2.33, "host_atoms_well_off_their_sites": 4, "over_the_lowest_form_eV": {"r²SCAN": 0.0}}, {"form": "B", "Mo": {"height_A": 2.72, "neighbours_A": {"W": [2.64, 2.82, 2.82, 2.93, 2.93, 2.93, 2.94, 2.99, 2.99, 3.26, 3.26, 3.26, 3.26]}, "next_atom_beyond_those_A": 3.55, "Voronoi_volume_A3": 18.5, "from_the_nearest_W_site_A": 0.19, "Bader_charge_e": 0.29}, "W_atom_farthest_off_a_site": {"height_A": 0.37, "neighbours_A": {"W": [2.35, 2.55, 2.69, 2.69, 2.7, 2.82, 2.83, 2.83, 3.04, 3.04, 3.04]}, "next_atom_beyond_those_A": 3.55, "Voronoi_volume_A3": 15.1, "from_the_nearest_W_site_A": 1.63}, "Mo_to_that_A": 3.55, "host_atoms_well_off_their_sites": 4, "over_the_lowest_form_eV": {"r²SCAN": 0.16}}], "lowest_form_over_the_lowest_state_of_Mo_here_eV": {"r²SCAN": 0.95, "PBEsol": 0.94, "RPBE": 0.93}, "main_hops": [{"hop": 1, "between_forms": ["A", "B"], "atoms_that_move_A": [["Mo", 2.55], ["W", 2.54]], "Mo_at_the_top": {"height_A": 2.72, "neighbours_A": {"W": [2.58, 2.64, 2.64, 2.69, 2.7, 2.72, 2.72, 3.07, 3.07]}, "next_atom_beyond_those_A": 3.62, "Voronoi_volume_A3": 17.7, "Bader_charge_e": 0.15}, "top_over_its_two_ends_eV": {"r²SCAN": [1.56, 1.4]}, "top_over_the_lowest_form_eV": {"r²SCAN": 1.56}}], "lowest_route_along_[1-10]": {"highest_hop": 1, "migration_barrier_eV": {"r²SCAN": 1.56, "PBEsol": 1.62, "RPBE": 1.44}}, "lowest_route_along_[11-2]": {"highest_hop": 1, "migration_barrier_eV": {"r²SCAN": 1.56, "PBEsol": 1.62, "RPBE": 1.44}}}], "result": {"in the perfect crystal": {"carried_in_r²SCAN_by": "Mo in place of W, with one W vacancy", "activation_energy_eV": {"r²SCAN": 5.43, "PBEsol": 5.1, "RPBE": 4.82}}, "along [1-10]": {"carried_in_r²SCAN_by": "Mo in place of W, with one W vacancy", "activation_energy_eV": {"r²SCAN": 2.26, "PBEsol": 2.09, "RPBE": 2.0}}, "along [11-2]": {"carried_in_r²SCAN_by": "Mo in place of W, with one W vacancy", "activation_energy_eV": {"r²SCAN": 2.26, "PBEsol": 2.09, "RPBE": 2.0}}, "segregation_energy_eV_negative_if_bound": {"r²SCAN": -0.13, "PBEsol": -0.11, "RPBE": -0.11}, "easiest_top_over_the_lowest_state_in_the_perfect_crystal_eV": {"r²SCAN": 2.13, "PBEsol": 1.98, "RPBE": 1.89}, "easiest_direction_less_the_perfect_crystal_eV": {"r²SCAN": -3.17, "PBEsol": -3.01, "RPBE": -2.82}, "agreement": "The methods agree on the sign. In r²SCAN, PBEsol and RPBE the activation energy is lower along the boundary. They span 0.35 eV, or 11% of the largest.", "with_the_segregation_energy_counted": {"about": "That difference plus the segregation energy is the change in the activation energy of the flux of Mo, while it's dilute and in equilibrium with the perfect crystal. A strongly bound one soon fills its sites, and then gains less.", "easiest_direction_less_the_perfect_crystal_eV": {"r²SCAN": -3.3, "PBEsol": -3.12, "RPBE": -2.94}, "agreement": "The methods agree on the sign. In r²SCAN, PBEsol and RPBE that flux has a lower activation energy along the boundary. They span 0.36 eV, or 11% of the largest."}, "log10_rates": {"about": "The common logarithm of (kT/h) exp(−E/kT), per second, with that activation energy as E. The prefactor is assumed, and entropies and correlation are left out, so it may be off by a few powers of ten.", "at_100_C": {"easiest direction": {"r²SCAN": -17.6, "PBEsol": -15.3, "RPBE": -14.1, "spread": 3.5}, "perfect crystal": {"r²SCAN": -60.4, "PBEsol": -56.0, "RPBE": -52.2, "spread": 8.2}}, "at_400_C": {"easiest direction": {"r²SCAN": -3.8, "PBEsol": -2.5, "RPBE": -1.8, "spread": 2.0}, "perfect crystal": {"r²SCAN": -27.5, "PBEsol": -25.0, "RPBE": -22.9, "spread": 4.6}}}}, "structures": {"of": "Mo in place of W, with one W vacancy, at the boundary, relaxed in r²SCAN", "cell_A": [[8.9633, 0.0, 0.0], [4.4816, 7.7624, 0.0], [0.0, 0.0, 28.1601]], "boundary_at_z_A": 14.08, "symbols": "W W W W W W W W W W W W W W W W W W W W W W W W W W W W W W W W W W W W W W W W W W W W W W W W W W W W W W W W W W W W W W W W W W W W W W W W W W W W W W W W W W W W W W W W W W W W W W W W W W W W W W W W W W W W W W W W W W W W W W Mo", "lowest_form_A": [[0.0, 0.0, 0.0], [4.48, 2.59, 1.24], [2.24, 1.29, 2.0], [2.24, 1.29, 26.16], [4.48, 2.59, 26.92], [2.24, 3.88, 0.0], [6.72, 6.47, 1.24], [4.48, 5.18, 2.0], [4.48, 5.18, 26.16], [6.72, 6.47, 26.92], [4.48, 0.0, 0.0], [8.96, 2.59, 1.24], [6.72, 1.29, 2.0], [6.72, 1.29, 26.16], [8.96, 2.59, 26.92], [6.72, 3.88, 0.0], [11.2, 6.47, 1.24], [8.96, 5.18, 2.0], [8.96, 5.18, 26.16], [11.2, 6.47, 26.92], [0.0, 0.0, 2.91], [4.48, 2.59, 3.88], [2.24, 1.29, 4.78], [0.0, 0.0, 5.7], [4.47, 2.58, 6.64], [2.24, 1.29, 7.6], [0.02, 0.01, 8.5], [4.44, 2.57, 9.45], [2.23, 1.29, 10.53], [-0.04, -0.02, 11.31], [4.51, 5.16, 12.56], [0.03, 0.02, 14.14], [2.24, 1.3, 15.08], [4.48, 2.58, 15.99], [0.0, 0.0, 16.92], [2.25, 1.3, 17.84], [4.49, 2.59, 18.76], [0.01, 0.0, 19.69], [2.24, 1.3, 20.61], [4.48, 2.59, 21.53], [0.0, 0.0, 22.46], [2.24, 1.29, 23.39], [4.48, 2.59, 24.28], [0.0, 0.0, 25.24], [2.24, 3.88, 2.92], [6.72, 6.47, 3.88], [4.48, 5.17, 4.76], [2.24, 3.87, 5.7], [6.72, 6.48, 6.64], [4.49, 5.17, 7.51], [2.24, 3.85, 8.49], [6.72, 6.5, 9.44], [4.46, 5.18, 10.11], [2.24, 3.92, 11.31], [6.73, 6.67, 13.06], [4.5, 5.17, 15.11], [2.25, 3.86, 14.14], [6.73, 6.48, 15.99], [2.25, 3.89, 16.92], [4.49, 5.18, 17.86], [6.73, 6.47, 18.76], [2.24, 3.88, 19.69], [4.49, 5.18, 20.61], [6.72, 6.47, 21.53], [2.24, 3.88, 22.46], [4.48, 5.18, 23.39], [6.72, 6.47, 24.28], [2.24, 3.88, 25.25], [4.48, 0.0, 2.91], [8.96, 2.59, 3.88], [6.72, 1.29, 4.76], [4.47, 0.0, 5.7], [8.97, 2.58, 6.64], [6.72, 1.3, 7.51], [4.45, 0.01, 8.49], [8.99, 2.56, 9.44], [6.72, 1.27, 10.11], [4.51, -0.03, 11.31], [9.15, 2.49, 13.05], [6.72, 1.32, 12.56], [4.46, 0.02, 14.14], [6.73, 1.31, 15.11], [8.98, 2.58, 15.99], [4.49, 0.0, 16.91], [6.73, 1.3, 17.86], [8.97, 2.59, 18.76], [4.48, 0.0, 19.69], [6.73, 1.3, 20.61], [8.97, 2.59, 21.53], [4.48, 0.0, 22.46], [6.72, 1.29, 23.39], [8.96, 2.59, 24.28], [4.48, 0.0, 25.24], [6.72, 3.88, 2.92], [11.2, 6.47, 3.87], [8.96, 5.17, 4.76], [6.72, 3.88, 5.7], [11.2, 6.47, 6.62], [8.95, 5.17, 7.51], [6.72, 3.88, 8.48], [11.2, 6.47, 9.32], [8.97, 5.18, 10.1], [6.73, 3.88, 11.35], [11.21, 6.47, 13.26], [8.95, 5.17, 12.56], [6.73, 3.88, 14.16], [8.96, 5.17, 15.11], [11.21, 6.47, 16.0], [6.73, 3.88, 16.91], [8.97, 5.18, 17.86], [11.21, 6.47, 18.78], [6.73, 3.88, 19.69], [8.96, 5.18, 20.61], [11.21, 6.47, 21.53], [6.72, 3.88, 22.47], [8.96, 5.18, 23.39], [11.2, 6.47, 24.28], [6.72, 3.88, 25.24], [4.32, 2.49, 13.07]], "top_of_the_easiest_route_A": [[0.0, 0.0, 0.0], [4.48, 2.59, 1.24], [2.24, 1.29, 2.0], [2.24, 1.29, 26.16], [4.48, 2.59, 26.92], [2.24, 3.88, 0.0], [6.72, 6.47, 1.24], [4.48, 5.18, 2.0], [4.48, 5.18, 26.16], [6.72, 6.47, 26.92], [4.48, 0.0, 0.0], [8.96, 2.59, 1.24], [6.72, 1.29, 2.0], [6.72, 1.29, 26.16], [8.96, 2.59, 26.92], [6.72, 3.88, 0.0], [11.2, 6.47, 1.24], [8.96, 5.18, 2.0], [8.96, 5.18, 26.16], [11.2, 6.47, 26.92], [-0.0, -0.0, 2.92], [4.49, 2.59, 3.88], [2.24, 1.29, 4.77], [-0.0, 0.0, 5.7], [4.49, 2.59, 6.64], [2.24, 1.3, 7.51], [-0.03, -0.0, 8.48], [4.49, 2.58, 9.4], [2.24, 1.26, 10.14], [0.06, 0.03, 11.27], [4.0, 5.37, 12.65], [0.03, 0.04, 14.16], [2.24, 1.28, 15.13], [4.49, 2.58, 15.98], [-0.02, -0.0, 16.92], [2.24, 1.29, 17.85], [4.48, 2.58, 18.76], [-0.0, -0.0, 19.68], [2.24, 1.3, 20.61], [4.48, 2.59, 21.52], [-0.0, -0.0, 22.46], [2.24, 1.29, 23.38], [4.48, 2.59, 24.28], [-0.0, 0.0, 25.24], [2.24, 3.88, 2.92], [6.72, 6.47, 3.88], [4.48, 5.17, 4.78], [2.24, 3.88, 5.7], [6.72, 6.47, 6.62], [4.48, 5.18, 7.54], [2.24, 3.89, 8.49], [6.73, 6.47, 9.34], [4.53, 5.15, 10.2], [2.25, 3.74, 11.34], [6.72, 6.48, 13.17], [4.49, 5.14, 15.15], [2.24, 3.76, 14.14], [6.72, 6.47, 16.01], [2.24, 3.88, 16.91], [4.47, 5.18, 17.84], [6.72, 6.47, 18.77], [2.24, 3.88, 19.68], [4.48, 5.17, 20.61], [6.72, 6.47, 21.52], [2.24, 3.88, 22.46], [4.48, 5.17, 23.38], [6.72, 6.47, 24.28], [2.24, 3.88, 25.24], [4.49, -0.0, 2.92], [8.96, 2.59, 3.88], [6.72, 1.29, 4.78], [4.49, -0.0, 5.7], [8.96, 2.59, 6.64], [6.73, 1.29, 7.57], [4.51, -0.0, 8.48], [8.96, 2.58, 9.41], [6.73, 1.39, 10.38], [4.43, 0.02, 11.26], [8.51, 2.46, 12.77], [4.94, 2.46, 12.76], [4.45, 0.03, 14.16], [6.72, 1.34, 15.06], [8.95, 2.58, 15.98], [4.49, -0.0, 16.92], [6.72, 1.29, 17.84], [8.96, 2.59, 18.76], [4.48, -0.0, 19.68], [6.72, 1.29, 20.61], [8.96, 2.59, 21.52], [4.48, -0.0, 22.46], [6.72, 1.29, 23.38], [8.96, 2.59, 24.28], [4.48, 0.0, 25.24], [6.72, 3.88, 2.92], [11.2, 6.47, 3.88], [8.96, 5.17, 4.78], [6.72, 3.88, 5.71], [11.21, 6.47, 6.65], [8.97, 5.18, 7.54], [6.73, 3.87, 8.47], [11.2, 6.47, 9.52], [8.92, 5.15, 10.21], [6.72, 3.98, 11.35], [11.21, 7.67, 12.7], [9.56, 5.41, 12.66], [6.71, 3.96, 14.09], [8.95, 5.14, 15.15], [11.2, 6.47, 15.88], [6.72, 3.87, 16.93], [8.96, 5.18, 17.84], [11.2, 6.47, 18.75], [6.72, 3.88, 19.67], [8.96, 5.17, 20.61], [11.2, 6.47, 21.52], [6.72, 3.88, 22.46], [8.96, 5.17, 23.38], [11.2, 6.47, 24.28], [6.72, 3.88, 25.24], [2.24, 1.29, 12.59]]}, "run_times": ["search for forms and paths on the learned potential PET-MAD, 20 runs (119 to 129 atoms): 2 to 2,754 s each on 8 vCPUs (AMD EPYC, Intel Xeon).", "search for forms and paths on the learned potential PET-MAD, 2 runs (119 to 121 atoms): 1,156 to 2,880 s each on 16 vCPUs (AMD EPYC, Intel Xeon).", "force constants on the learned potential PET-MAD, from which DFT's optimiser starts, 16 runs (119 to 121 atoms): 30 to 127 s each on 8 vCPUs (AMD EPYC, Intel Xeon).", "r²SCAN relaxations of forms, paths and saddles in the DFT code, 20 runs (119 to 121 atoms): 11 to 153 s each on one H100.", "r²SCAN single point, with a search for lower electronic states, in the DFT code, 24 runs (119 to 128 atoms): 32 to 55 s each on one H100.", "PBEsol stresses of the perfect crystal, for its lattice, in the DFT code (1 atoms): 4 s on 16 vCPUs (AMD EPYC).", "PBEsol single point, with a search for lower electronic states, in the DFT code, 12 runs (119 to 128 atoms): 14 to 25 s each on one H100.", "RPBE stresses of the perfect crystal, for its lattice, in the DFT code (1 atoms): 5 s on 16 vCPUs (AMD EPYC).", "RPBE single point, with a search for lower electronic states, in the DFT code, 12 runs (119 to 128 atoms): 14 to 34 s each on one H100.", "PBEsol single point, with a search for lower electronic states, in the DFT code, 2 runs (120 to 128 atoms): 88 to 232 s each on 16 vCPUs (AMD EPYC).", "RPBE single point, with a search for lower electronic states, in the DFT code, 2 runs (120 to 128 atoms): 81 to 274 s each on 16 vCPUs (AMD EPYC).", "r²SCAN relaxations of forms, paths and saddles in the DFT code, 7 runs (127 to 128 atoms): 343 to 1,699 s each on 8 vCPUs (AMD EPYC 9755)."]}